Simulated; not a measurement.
{"property": "nucleation of a metal on a surface: a small cluster, flat against heaped", "metal": "Pt", "atoms": 3, "substrate": "bare β-Mo₂N(001)", "series": ["Pt clusters on bare β-Mo₂N(001), by the number of atoms", "Clusters of 3 atoms on bare β-Mo₂N(001), by the metal", "Clusters of 3 Pt atoms, by the substrate"], "slab": "The slab was cut from the bulk crystal, with 4 atomic layers. The lowest 2 are held at the bulk's places. Its cell has 96 atoms. In r²SCAN+rVV10 this slab is slightly lower with weak magnetic moments, which may be an artefact of the functional.", "method": "Plane-wave PAW DFT, with a dipole correction, a 3×3 k-mesh and 0.15 eV of Gaussian smearing, from which the energies are extrapolated to none. PBEsol (cutoff 510 eV) chose the structures. r²SCAN+rVV10 (570 eV) and RPBE (510 eV) relaxed those again wherever they give a value, with no wider search. All are on r²SCAN+rVV10's lattice. In the DFT code each final energy had a search for lower electronic states with collinear spins, which doesn't try every magnetic order. There is no spin–orbit, zero-point or thermal term, and no vibrations were calculated. The free atom is in each method's lowest state, which needn't be the real atom's.", "search": "The learned potentials PET-MAD-S v1.6.0 and PET-OMat-S v1.0.0 (with D3) and a third one relaxed 390 random, grown and altered starts, and any that split or came within 4.3 Å of its periodic image was dropped. PBEsol at 450 eV on a 2×2 k-mesh shifted off Γ began to relax 17 of their low structures, and went on with 8, of which 4 had the full settings. A potential also chose some of the relaxations' steps, but every structure here ends on DFT's own forces (at most 0.06 eV/Å, or 0.08 in the other relaxed methods).", "definitions": "A cluster is heaped if an atom sits on top of others, or stands over 1.2 Å above one and clearly further from the slab, so an upright one counts. Any other is called flat, and can be tilted, puckered or even three-dimensional. Either may be a saddle. One under which a bond of the slab has parted counts apart, as reacted. Reactions, alloying and defects weren't searched for. But for their difference, the energies are of the lower of flat and heaped, and a positive binding is a gain.", "known_errors": "This method missed our own marks against measurements. In r²SCAN+rVV10, dimers' binding on metals had a median error of 47% (0.09 eV; always guessing the measured median gives 34%), too strong in 6 of 14, with the right sign in 10 of 11 changes over 0.1 eV. Lone atoms' binding, nearly all on metals, had a median error of 26% (0.53 eV; always guessing the measured median gives 15%), too strong in 21 of 26, with the right sign in 48 of 62 changes over 0.1 eV. Whether the flat cluster of six is the lower gave the observed wetting in 50 of 59 pairs, and wrongly said 'wets' in 9 and 'does not wet' in 0, while guessing that metals alone are wetted gets 50. No nitride, silica or passivated face was among these. A search of twice the effort from another seed, on 25 random pairs of this sort, ended over 0.1 eV lower for 8 of 129 structures and as much higher for 1 (by at most 1.2 eV, or 11% of that one's binding against free atoms). It found 6 forms that the first hadn't, and missed 3. With a denser mesh (and a metal one layer thicker) or a wider sheet, the binding per atom of 12 clusters of four against free atoms moved by at most 0.09 eV (2%). Heaped less flat moved by at most 0.11 eV (10% of its mean size), but for one case whose new search missed the lowest heap, by 2.0 eV.", "doubts": ["Some of these results are doubtful; see the notes after them."], "note": "Its flat form's atoms differ in height by 1.0 Å, so that form isn't a level layer.", "energies_eV": {"heaped less flat, for the whole cluster (positive if flat is lower)": {"PBEsol": 1.92, "r²SCAN+rVV10": 1.92, "RPBE": 1.63}, "binding per atom, against lone adatoms": {"PBEsol": -0.22, "r²SCAN+rVV10": -0.22, "RPBE": -0.29}, "binding of the last atom, against a lone adatom": {"PBEsol": 0.92, "r²SCAN+rVV10": 0.82, "RPBE": 0.68}, "energy per atom over the bulk metal": {"PBEsol": 0.21, "r²SCAN+rVV10": 0.2, "RPBE": -0.01}, "binding per atom, against free atoms": {"PBEsol": 6.21, "r²SCAN+rVV10": 5.91, "RPBE": 4.84}}, "agreement_on_the_sign": {"heaped less flat, for the whole cluster (positive if flat is lower)": "all 3 methods agree", "binding per atom, against lone adatoms": "all 3 methods agree"}, "reacted_over_the_lowest_intact_in_PBEsol_eV": -0.61, "structures_in_PBEsol": {"surface_cell_ang": [[12.01, 0.0], [0.0, 12.01]], "flat": {"shape": "planar", "raised_atoms": 0, "distances_between_neighbours_ang": [2.51, 2.51], "each_atom's_nearest_in_the_slab_ang": ["Mo 2.62, Mo 2.63, Mo 2.64, Mo 2.73", "Mo 2.54", "Mo 2.62, Mo 2.63, Mo 2.64, Mo 2.73"], "heights_over_the_clean_slab's_highest_atom_but_H_ang": [1.36, 2.4, 1.36], "largest_move_of_a_slab_atom_but_H_ang": 0.24, "bader_charge_e": -1.69, "atoms'_Hirshfeld_moments_muB": [0.0, 0.0, 0.0], "moment_of_the_cell_muB": 0.0, "work_function_eV": 4.39, "binding_within_the_cluster_lifted_off_and_frozen_eV": 6.94, "binding_of_that_frozen_cluster_to_the_slab_eV": 11.67, "distance_to_its_periodic_image_ang": 9.4, "atoms_from_its_middle_ang": ["Pt 1.59 1.63 -0.35", "Pt 0.03 -0.03 0.69", "Pt -1.63 -1.60 -0.35"], "nearest_slab_atoms_ang": ["Mo -0.01 0.01 -1.85", "Mo 3.01 3.04 -2.04", "Mo -3.04 -3.01 -2.05", "Mo -2.99 -0.04 -1.97", "Mo 0.04 3.00 -1.97", "Mo -0.08 -2.97 -1.97", "Mo 2.97 0.08 -1.97", "N 1.49 4.57 -1.76", "N -4.57 -1.49 -1.76", "N 4.54 1.52 -1.75", "N -1.52 -4.55 -1.75", "N 1.55 -1.54 -1.79", "N -1.57 1.57 -1.78"]}, "heaped": {"shape": "planar", "raised_atoms": 1, "distances_between_neighbours_ang": [2.45, 2.5, 2.78], "each_atom's_nearest_in_the_slab_ang": ["Mo 2.64, Mo 2.69, Mo 2.71, Mo 2.73", "Mo 3.82", "N 2.02"], "heights_over_the_clean_slab's_highest_atom_but_H_ang": [1.41, 3.44, 1.59], "largest_move_of_a_slab_atom_but_H_ang": 0.34, "bader_charge_e": -1.13, "atoms'_Hirshfeld_moments_muB": [0.0, 0.0, 0.0], "moment_of_the_cell_muB": 0.0, "work_function_eV": 4.39, "binding_within_the_cluster_lifted_off_and_frozen_eV": 7.83, "binding_of_that_frozen_cluster_to_the_slab_eV": 8.87, "distance_to_its_periodic_image_ang": 9.3, "atoms_from_its_middle_ang": ["Pt 0.54 1.27 -0.74", "Pt -0.41 0.16 1.29", "Pt -0.13 -1.43 -0.56"], "nearest_slab_atoms_ang": ["N 0.84 -1.93 -2.26", "Mo -1.01 -0.07 -2.47", "Mo -0.80 2.79 -2.42", "Mo 2.19 -0.11 -2.40", "Mo -0.91 -3.29 -2.38", "Mo 2.07 2.75 -2.45", "N -2.47 1.36 -2.24"]}, "reacted": {"shape": "planar", "distances_between_neighbours_ang": [2.65, 2.89], "each_atom's_nearest_in_the_slab_ang": ["Mo 2.60, Mo 2.68, Mo 2.69, Mo 2.75", "N 2.02", "Mo 2.62, Mo 2.64, Mo 2.72, Mo 2.80"], "heights_over_the_clean_slab's_highest_atom_but_H_ang": [1.34, 1.08, 1.4], "slab_bonds_parted": {"Mo–N": 3}, "largest_move_of_a_slab_atom_but_H_ang": 2.08, "bader_charge_e": -1.8, "atoms'_Hirshfeld_moments_muB": [0.0, 0.0, 0.0], "moment_of_the_cell_muB": 0.0, "work_function_eV": 4.4, "distance_to_its_periodic_image_ang": 9.2, "atoms_from_its_middle_ang": ["Pt -1.02 1.91 0.07", "Pt -0.80 -0.95 -0.19", "Pt 1.83 -0.96 0.13"], "nearest_slab_atoms_ang": ["N -2.83 -0.97 -0.22", "Mo 0.61 -2.52 -1.62", "Mo 0.69 0.76 -1.50", "Mo -2.75 0.52 -1.44", "Mo -2.45 3.54 -1.53", "Mo 3.45 -2.37 -1.54", "Mo 0.44 3.54 -1.61", "Mo -2.75 -2.47 -1.47", "Mo 3.44 0.52 -1.62", "Mo -1.05 -0.96 -3.35", "N -4.11 2.14 -1.33", "N 2.03 -4.02 -1.32"]}}, "lone_adatom": {"binding_against_the_free_atom_eV": {"PBEsol": 6.43, "r²SCAN+rVV10": 6.12, "RPBE": 5.13}, "in_PBEsol": {"each_atom's_nearest_in_the_slab_ang": ["Mo 2.67, Mo 2.67, Mo 2.72, Mo 2.72"], "heights_over_the_clean_slab's_highest_atom_but_H_ang": [1.44], "largest_move_of_a_slab_atom_but_H_ang": 0.08, "bader_charge_e": -0.73, "atoms'_Hirshfeld_moments_muB": [0.0], "moment_of_the_cell_muB": 0.0, "work_function_eV": 4.05}}, "free_atom's_unpaired_electrons": {"PBEsol": 2.0, "r²SCAN+rVV10": 2.0, "RPBE": 2.0}, "bulk_metal_cohesive_energy_eV": {"PBEsol": 6.41, "r²SCAN+rVV10": 6.11, "RPBE": 4.83}, "clean_slab_in_PBEsol": {"work_function_eV": 3.91}, "other_runs": "Those of the lone adatom, the clean slab and the other references are in this pair's record of two atoms, and each smaller cluster's in its own.", "notes_on_the_results": {"doubts": ["With 2 and 3 Pt a reacted structure lies lower in PBEsol, so the intact ones that the energies use are only metastable.", "The program questioned the state or energy of the free atom in PBEsol (fractionally_occupied_shell).", "The clean slab is magnetic in r²SCAN+rVV10, which may be an artefact, and the energies there include whatever of that magnetism the metal quenches."]}, "run_times": ["relaxations with a learned potential, and not DFT, 3 runs (99 atoms): 1 to 10 s each on one shared H100.", "search for a cluster's structures on the learned potential PET-MAD-S v1.6.0 (99 atoms): 867 s on 8 vCPUs (AMD EPYC).", "search for a cluster's structures on the learned potential PET-OMat-S v1.0.0 (99 atoms): 746 s on 8 vCPUs (AMD EPYC).", "PBEsol points of a first look at a cluster, in the DFT code, 6 runs (99 atoms): 118 to 220 s each on 8 vCPUs (AMD EPYC, AMD EPYC 9755, Intel Xeon).", "PBEsol points of a first look at a cluster (first steps chosen on PET-MAD-S v1.6.0, corrected to them), in the DFT code, 5 runs (99 atoms): 107 to 304 s each on 8 vCPUs (AMD EPYC, Intel Xeon).", "PBEsol points of a first look at a cluster (first steps chosen on PET-OMat-S v1.0.0, corrected to them), in the DFT code, 6 runs (99 atoms): 147 to 522 s each on 8 vCPUs (AMD EPYC, AMD EPYC 9755, Intel Xeon).", "PBEsol points that relax a cluster (first steps chosen on PET-MAD-S v1.6.0, corrected to them), in the DFT code, 2 runs (99 atoms): 196 to 632 s each on 8 vCPUs (Intel Xeon).", "PBEsol points that relax a cluster (first steps chosen on PET-OMat-S v1.0.0, corrected to them), in the DFT code, 4 runs (99 atoms): 85 to 2,667 s each on 8 vCPUs (AMD EPYC 9755, Intel Xeon).", "PBEsol points that relax a cluster, in the DFT code (99 atoms): 286 s on 8 vCPUs (AMD EPYC 9755).", "PBEsol points that relax a cluster, with the search for lower states (first steps chosen on PET-MAD-S v1.6.0, corrected to them), in the DFT code (99 atoms): 854 s on 32 vCPUs (AMD EPYC 9755).", "PBEsol points that relax a cluster, with the search for lower states (first steps chosen on PET-OMat-S v1.0.0, corrected to them), in the DFT code, 3 runs (99 atoms): 699 to 816 s each on 32 vCPUs (AMD EPYC 9755, Intel Xeon).", "r²SCAN+rVV10 points that relax a cluster, with the search for lower states (first steps chosen on PET-MAD-S v1.6.0, corrected to them), in the DFT code (99 atoms): 4,701 s on 32 vCPUs (Intel Xeon).", "RPBE points that relax a cluster, with the search for lower states (first steps chosen on PET-MAD-S v1.6.0, corrected to them), in the DFT code (99 atoms): 961 s on 32 vCPUs (Intel Xeon).", "PBEsol single points of a cluster lifted off its slab, with the search for lower states, in the DFT code, 2 runs (3 atoms): 25 to 88 s each on 8 vCPUs (AMD EPYC 9755).", "r²SCAN+rVV10 points that relax a cluster, with the search for lower states (first steps chosen on PET-OMat-S v1.0.0, corrected to them), in the DFT code (99 atoms): 967 s on 32 vCPUs (AMD EPYC).", "RPBE points that relax a cluster, with the search for lower states (first steps chosen on PET-OMat-S v1.0.0, corrected to them), in the DFT code (99 atoms): 605 s on 32 vCPUs (AMD EPYC)."]}